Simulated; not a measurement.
{"material": "R-3c LaAlO₃(11-20) on P3₁21 Te(10-10)", "family": "junctions of semiconductors and insulators", "design": {"substrate": "Te", "film": "LaAlO3", "fit": 1}, "method": "One abrupt interface between two stoichiometric slabs in vacuum, at 0 K, with the film strained to the substrate. Indices are on the axes of each space group's standard setting. Each crystal was relaxed beforehand in r²SCAN+rVV10 in VASP. The learned potential PET-MAD ranked its faces and endings, and with D3 chose the arrangement, and but for magnetic metals and some other magnets set the film's thinning and inner displacements and each slab's far face, which DFT holds as they are. r²SCAN+rVV10 in our DFT code (PAW, 480 eV, dipole correction) relaxed up to 6 Å on each side of the interface, and the same atoms of each slab alone, for up to three pairs of endings. The values are those of the pair with the highest work of separation less the cost of its two cuts, which is the potential's less what the bare slabs gain in DFT. Band edges are those of the unstrained bulk crystals in HSE06, plus any spin–orbit shift from r²SCAN in VASP, lined up by the atoms' potentials in each slab's middle, and followed to the interface along any field there.", "check_against_measurements": {"summary": "The valence offsets were compared with published measurements on 103 pairs, whatever face was measured, and the conduction offsets on 40, many of them derived from measured gaps. They were 0.91 and 0.93 eV off (root mean square). Half of the valence offsets were within 0.38 eV, but 19 missed by over 1 eV, and the worst by 3.9 eV. Sorted afterwards, those with a face that is said to be made neutral by a partly filled plane, or with a warning of a field, did no better than predicting no change, and those with a gap of over 6 eV were about 1.2 eV off. The work and the dipole are unchecked. About a fifth of the library was added after this comparison: most of its magnets, ordered alloys and semimetals, every crystal of over 24 atoms, and those with Pr, Nd or a noble gas.", "properties": {"valence offset": {"bar": "missed, with a mean error in a change of 0.92 eV, against a bar of 0.35 and 1.76 for predicting no change", "least_change_taken_as_resolved": "0.95 eV"}, "conduction offset": {"bar": "missed, with a mean error in a change of 0.70 eV, against a bar of 0.35 and 1.42 for predicting no change", "least_change_taken_as_resolved": "0.95 eV"}}}, "warnings": ["Nothing tests how far the two crystals would react in time, or whether this interface could be grown. Other faces, endings or oxygen contents can give very different values."], "caution": "Some of these results are doubtful; see the notes after them.", "substrate": {"formula": "Te", "space_group": "P3_121", "lattice_lengths_A": [4.467, 4.467, 5.95], "face": "(10-10)", "cells_in_the_ending": 1, "outer_planes_before_relaxing": "Te, Te at 1.0 Å, Te at 2.1 Å", "hse06_gap_eV": 0.41, "r2scan_rvv10_gap_without_spin_orbit_coupling_eV": 0.34, "spin_orbit_coupling_included": true, "bare_ionisation_energy_eV": 4.7, "bare_electron_affinity_eV": 4.29}, "film": {"formula": "LaAlO3", "space_group": "R-3c", "lattice_lengths_A": [5.35, 5.35, 13.066], "face": "(11-20)", "cells_in_the_ending": 1, "outer_planes_before_relaxing": "O₂, La₂Al₂O at 1.2 Å, O at 1.4 Å, O₄ at 2.6 Å (the cut goes through a plane of O₄, and leaves it partly filled, with O₂)", "on_the_relaxed_bare_face": "each element's outermost atom lies at a depth of 0.0 Å for O, 0.9 Å for La and 1.1 Å for Al", "note": "The lattice lengths are the unstrained crystal's, and the bare levels the strained film's.", "hse06_gap_eV": 5.24, "r2scan_rvv10_gap_without_spin_orbit_coupling_eV": 4.34, "spin_orbit_coupling_included": true, "bare_ionisation_energy_eV": 7.58, "bare_electron_affinity_eV": 2.34}, "fit": "2 cells of LaAlO₃(11-20) on 3 of Te(10-10), with [2-201] along [1-21-3], in 79.7 Å² and 194 atoms; the film is strained by +2.3% and −3.4% in the plane and +0.7% along its normal", "values": {"valence_offset_eV": -2.7, "conduction_offset_eV": 2.13, "work_of_separation_J_per_m2": 0.37, "shortest_distance_across_A": 2.99, "interface_dipole_eV": 0.18, "alignment": "straddling (type I), with the lower conduction edge in Te and the higher valence edge in Te"}, "standard_errors": {}, "definitions": {"valence_offset_eV": "The film's valence edge less the substrate's.", "conduction_offset_eV": "The film's conduction edge less the substrate's.", "work_of_separation_J_per_m2": "The energy to part the interface into two relaxed slabs, with the film still strained.", "shortest_distance_across_A": "The shortest distance between an atom of the substrate and one of the film.", "interface_dipole_eV": "How far joining raises the film's levels against the substrate's, from where a common vacuum level puts them."}, "search": ["the learned potential PET-MAD, with D3's dispersion, relaxed 32 placings of 3 pairs of endings, and has a work of separation of 0.43 J/m² for this one", "Te ends, before relaxing and in one cell of its face, in Te, Te at 1.0 Å, Te at 2.1 Å", "LaAlO₃ ends, before relaxing and in one cell of its face, in O₂, La₂Al₂O at 1.2 Å, O at 1.4 Å, O₄ at 2.6 Å (the cut goes through a plane of O₄, and leaves it partly filled, with O₂)"], "other_endings": ["in the same DFT with LaAlO₃ ending in O₂, La₂Al₂O at 1.4 Å, O at 1.6 Å, O₄ at 2.8 Å (the cut goes through a plane of O₄, and leaves it partly filled, with O₂), which ranks 0.09 J/m² behind: valence offset −2.69 eV, conduction offset +2.15 eV, dipole +0.30 eV and work of separation 0.38 J/m², with a bare ionisation energy of 7.68 eV for LaAlO₃ and O–Te nearest across (its joined cell's furthest atom, of O, moved 0.57 Å)", "in the same DFT with LaAlO₃ ending in O₂, La₂Al₂O at 1.4 Å, O at 1.6 Å, O₄ at 2.8 Å (the cut goes through a plane of O₄, and leaves it partly filled, with O₂), which ranks 0.14 J/m² behind: valence offset −2.73 eV, conduction offset +2.10 eV, dipole +0.02 eV and work of separation 0.38 J/m², with a bare ionisation energy of 7.46 eV for LaAlO₃ and O–Te nearest across (its joined cell's furthest atom, of O, moved 0.49 Å)"], "bonding": "shortest distance across 2.99 Å (O–Te, the film's atom first); contacts within 1.17 times their covalent radii and 0.7 Å of both atoms' shortest: La–Te 2.5 per nm² at 3.44–3.60 Å", "structure": {"cell_A": [[4.467, 5.95, 0.0], [-8.933, 5.95, 0.0], [0.0, 0.0, 56.0]], "symbols": "Te Te Te Te Te Te Te Te Te Te Te Te Te Te Te Te Te Te Te Te Te Te Te Te Te Te Te Te Te Te Te Te Te Te Te Te Te Te Te Te Te Te Te Te Te Te Te Te Te Te Te Te Te Te O O O La La Al Al O O O O O O La La Al Al O O O O O O La La Al Al O O O O O O La La Al Al O O O O O O La La Al Al O O O O O O La La Al Al O O O O O O La La Al Al O O O O O O La La Al Al O O O O O O La La Al Al O O O O O O La La Al Al O O O O O O La La Al Al O O O O O O La La Al Al O O O O O O La La Al Al O O O O O O La La Al Al O O O", "substrate_atoms": 54, "positions_from_the_learned_potential_A": [[-1.72, 5.84, 7.12], [-3.4, 7.85, 8.03], [-1.65, 9.83, 9.14], [-3.89, 5.94, 11.04], [-1.18, 7.93, 12.05], [-3.87, 9.92, 13.08], [-1.64, 5.95, 14.9], [-3.42, 7.93, 15.92], [-1.64, 9.92, 16.95], [-3.87, 5.95, 18.76], [-1.18, 7.93, 19.79], [-3.87, 9.92, 20.82], [-1.64, 5.95, 22.63], [-3.42, 7.93, 23.66], [-1.66, 9.92, 24.68], [-3.95, 6.1, 26.54], [-1.11, 7.99, 27.66], [-3.84, 9.93, 28.44], [-6.18, 5.84, 7.12], [1.07, 1.9, 8.03], [2.82, 3.88, 9.14], [-8.36, 5.94, 11.04], [-5.65, 7.93, 12.05], [0.59, 3.97, 13.08], [-6.11, 5.95, 14.9], [1.05, 1.98, 15.92], [2.83, 3.97, 16.95], [-8.34, 5.95, 18.76], [-5.65, 7.93, 19.79], [0.59, 3.97, 20.82], [-6.11, 5.95, 22.63], [1.05, 1.98, 23.66], [2.81, 3.97, 24.68], [-8.4, 6.08, 26.51], [-5.7, 8.01, 27.67], [0.44, 4.11, 28.57], [2.75, 5.84, 7.12], [1.07, 7.85, 8.03], [-1.65, 3.88, 9.14], [0.57, 5.94, 11.04], [-1.18, 1.98, 12.05], [-3.87, 3.97, 13.08], [2.83, 5.95, 14.9], [1.05, 7.93, 15.92], [-1.64, 3.97, 16.95], [0.59, 5.95, 18.76], [-1.18, 1.98, 19.79], [-3.87, 3.97, 20.82], [2.83, 5.95, 22.63], [1.05, 7.93, 23.66], [-1.67, 3.99, 24.68], [0.57, 6.02, 26.53], [-1.23, 2.03, 27.62], [-3.89, 4.1, 28.5], [-4.85, 8.33, 48.88], [0.22, 0.56, 48.88], [2.15, 5.94, 48.04], [-4.55, 10.4, 47.93], [-6.78, 7.42, 47.9], [-1.03, 1.34, 47.78], [0.86, 4.58, 47.78], [-0.08, 2.96, 47.81], [2.26, 3.71, 46.74], [-6.89, 5.19, 46.73], [-0.24, 0.74, 46.27], [-4.39, 8.15, 46.27], [-6.78, 7.43, 45.31], [-0.08, 2.96, 45.15], [2.15, 5.94, 45.15], [-5.67, 8.9, 45.16], [-7.89, 5.94, 45.17], [-4.55, 10.4, 45.03], [-6.63, 5.22, 43.93], [2.0, 3.68, 43.93], [-4.72, 8.14, 43.69], [0.08, 0.75, 43.69], [2.15, 5.94, 42.64], [-4.55, 10.4, 42.47], [-6.79, 7.43, 42.47], [-1.2, 1.47, 42.47], [1.03, 4.45, 42.47], [-0.08, 2.96, 42.3], [2.27, 3.77, 41.19], [-6.91, 5.13, 41.19], [-0.21, 0.67, 41.06], [-4.43, 8.23, 41.06], [-6.79, 7.42, 39.95], [-0.09, 2.96, 39.78], [2.15, 5.94, 39.78], [-5.67, 8.91, 39.78], [-7.9, 5.94, 39.78], [-4.55, 10.4, 39.61], [-6.66, 5.25, 38.5], [2.03, 3.64, 38.5], [-4.67, 8.11, 38.37], [0.04, 0.79, 38.37], [2.15, 5.94, 37.26], [-4.55, 10.4, 37.09], [-6.79, 7.43, 37.09], [-1.2, 1.47, 37.09], [1.03, 4.45, 37.09], [-0.08, 2.96, 36.92], [2.31, 3.72, 35.89], [-6.95, 5.17, 35.88], [-0.22, 0.72, 35.64], [-4.4, 8.19, 35.64], [-6.77, 7.41, 34.52], [-0.09, 2.96, 34.42], [2.15, 5.94, 34.42], [-5.67, 8.92, 34.41], [-7.9, 5.93, 34.4], [-4.56, 10.41, 34.29], [-6.63, 5.15, 33.29], [1.97, 3.73, 33.32], [-4.65, 8.21, 32.85], [0.04, 0.71, 32.84], [2.16, 5.93, 31.79], [-4.55, 10.41, 31.67], [-6.76, 7.42, 31.64], [-5.81, 4.57, 31.77], [1.18, 4.33, 31.8], [-4.57, 5.97, 31.62], [2.44, 3.54, 30.74], [-7.04, 5.38, 30.69], [-0.39, 5.36, 48.88], [-4.25, 3.54, 48.88], [-2.32, 8.91, 48.04], [-0.08, 7.42, 47.93], [-2.31, 4.45, 47.9], [-5.49, 4.31, 47.78], [-3.6, 7.56, 47.78], [-4.55, 5.93, 47.81], [-2.2, 6.68, 46.74], [-2.42, 2.21, 46.73], [-4.71, 3.71, 46.27], [0.08, 5.18, 46.27], [-2.32, 4.45, 45.31], [-4.55, 5.94, 45.15], [-2.32, 8.91, 45.15], [-1.2, 5.93, 45.16], [-3.43, 2.97, 45.17], [-0.08, 7.42, 45.03], [-2.17, 2.24, 43.93], [-2.46, 6.66, 43.93], [-0.25, 5.17, 43.69], [-4.39, 3.73, 43.69], [-2.32, 8.91, 42.64], [-0.09, 7.42, 42.47], [-2.32, 4.45, 42.47], [-5.67, 4.45, 42.47], [-3.43, 7.42, 42.47], [-4.55, 5.94, 42.3], [-2.19, 6.74, 41.19], [-2.44, 2.16, 41.19], [-4.67, 3.64, 41.06], [0.04, 5.25, 41.06], [-2.32, 4.45, 39.95], [-4.55, 5.94, 39.78], [-2.32, 8.91, 39.78], [-1.2, 5.94, 39.78], [-3.43, 2.96, 39.78], [-0.08, 7.42, 39.61], [-2.19, 2.28, 38.5], [-2.44, 6.62, 38.5], [-0.21, 5.13, 38.37], [-4.43, 3.77, 38.37], [-2.32, 8.91, 37.26], [-0.09, 7.42, 37.09], [-2.32, 4.45, 37.09], [-5.67, 4.45, 37.09], [-3.43, 7.42, 37.09], [-4.55, 5.94, 36.92], [-2.15, 6.7, 35.88], [-2.49, 2.2, 35.88], [-4.7, 3.68, 35.62], [0.07, 5.21, 35.62], [-2.32, 4.45, 34.52], [-4.55, 5.94, 34.4], [-2.33, 8.91, 34.41], [-1.2, 5.95, 34.39], [-3.44, 2.95, 34.38], [-0.08, 7.42, 34.24], [-2.14, 2.2, 33.3], [-2.48, 6.7, 33.3], [-0.21, 5.2, 32.8], [-4.42, 3.69, 32.8], [-2.31, 8.91, 31.75], [-0.11, 7.42, 31.59], [-2.31, 4.44, 31.6], [-1.36, 1.58, 31.79], [-3.28, 7.31, 31.79], [-0.08, 2.93, 31.56], [-2.09, 6.51, 30.68], [-2.61, 2.34, 30.69]], "relaxed_positions_A": [[-1.72, 5.84, 7.12], [-3.4, 7.85, 8.03], [-1.65, 9.83, 9.14], [-3.89, 5.94, 11.04], [-1.18, 7.93, 12.05], [-3.87, 9.92, 13.08], [-1.64, 5.95, 14.9], [-3.42, 7.93, 15.92], [-1.64, 9.92, 16.95], [-3.87, 5.95, 18.76], [-1.18, 7.93, 19.79], [-3.87, 9.92, 20.82], [-1.64, 5.95, 22.63], [-3.42, 7.93, 23.66], [-1.62, 9.93, 24.66], [-3.88, 6.02, 26.45], [-1.21, 7.92, 27.5], [-3.87, 9.91, 28.35], [-6.18, 5.84, 7.12], [1.07, 1.9, 8.03], [2.82, 3.88, 9.14], [-8.36, 5.94, 11.04], [-5.65, 7.93, 12.05], [0.59, 3.97, 13.08], [-6.11, 5.95, 14.9], [1.05, 1.98, 15.92], [2.83, 3.97, 16.95], [-8.34, 5.95, 18.76], [-5.65, 7.93, 19.79], [0.59, 3.97, 20.82], [-6.11, 5.95, 22.63], [1.05, 1.98, 23.66], [2.85, 3.98, 24.66], [-8.36, 6.03, 26.42], [-5.7, 7.96, 27.49], [0.51, 4.03, 28.45], [2.75, 5.84, 7.12], [1.07, 7.85, 8.03], [-1.65, 3.88, 9.14], [0.57, 5.94, 11.04], [-1.18, 1.98, 12.05], [-3.87, 3.97, 13.08], [2.83, 5.95, 14.9], [1.05, 7.93, 15.92], [-1.64, 3.97, 16.95], [0.59, 5.95, 18.76], [-1.18, 1.98, 19.79], [-3.87, 3.97, 20.82], [2.83, 5.95, 22.63], [1.05, 7.93, 23.66], [-1.62, 3.98, 24.66], [0.6, 5.98, 26.45], [-1.25, 1.99, 27.51], [-3.9, 4.0, 28.38], [-4.88, 8.33, 48.9], [0.2, 0.55, 48.9], [2.13, 5.93, 48.07], [-4.57, 10.39, 47.96], [-6.8, 7.42, 47.93], [-1.05, 1.33, 47.81], [0.84, 4.57, 47.81], [-0.1, 2.95, 47.83], [2.24, 3.7, 46.76], [-6.91, 5.18, 46.76], [-0.27, 0.73, 46.3], [-4.41, 8.15, 46.3], [-6.81, 7.42, 45.33], [-0.1, 2.95, 45.17], [2.13, 5.93, 45.18], [-5.69, 8.9, 45.19], [-7.92, 5.93, 45.19], [-4.57, 10.39, 45.05], [-6.66, 5.21, 43.95], [1.98, 3.67, 43.95], [-4.74, 8.13, 43.71], [0.06, 0.74, 43.71], [2.13, 5.93, 42.67], [-4.57, 10.39, 42.5], [-6.81, 7.42, 42.5], [-1.22, 1.46, 42.5], [1.01, 4.44, 42.5], [-0.11, 2.95, 42.33], [2.25, 3.76, 41.22], [-6.93, 5.12, 41.21], [-0.23, 0.66, 41.09], [-4.45, 8.22, 41.08], [-6.81, 7.42, 39.97], [-0.11, 2.95, 39.81], [2.13, 5.93, 39.81], [-5.69, 8.9, 39.81], [-7.92, 5.93, 39.81], [-4.57, 10.39, 39.63], [-6.68, 5.25, 38.53], [2.01, 3.63, 38.52], [-4.69, 8.1, 38.39], [0.02, 0.78, 38.39], [2.13, 5.93, 37.28], [-4.57, 10.39, 37.11], [-6.81, 7.42, 37.11], [-1.22, 1.46, 37.11], [1.01, 4.44, 37.11], [-0.11, 2.95, 36.94], [2.3, 3.72, 35.9], [-6.98, 5.16, 35.89], [-0.26, 0.71, 35.64], [-4.42, 8.18, 35.64], [-6.8, 7.41, 34.53], [-0.11, 2.95, 34.43], [2.13, 5.93, 34.43], [-5.69, 8.91, 34.42], [-7.93, 5.92, 34.42], [-4.58, 10.39, 34.28], [-6.65, 5.16, 33.3], [1.95, 3.71, 33.32], [-4.68, 8.19, 32.84], [0.01, 0.71, 32.84], [2.13, 5.92, 31.79], [-4.58, 10.4, 31.68], [-6.8, 7.41, 31.65], [-5.85, 4.57, 31.78], [1.16, 4.31, 31.81], [-4.59, 5.95, 31.6], [2.4, 3.54, 30.72], [-7.08, 5.36, 30.69], [-0.41, 5.35, 48.9], [-4.27, 3.53, 48.9], [-2.34, 8.9, 48.07], [-0.1, 7.42, 47.96], [-2.34, 4.44, 47.93], [-5.52, 4.31, 47.81], [-3.62, 7.55, 47.81], [-4.57, 5.93, 47.83], [-2.22, 6.68, 46.76], [-2.45, 2.21, 46.76], [-4.73, 3.7, 46.3], [0.06, 5.17, 46.3], [-2.34, 4.44, 45.33], [-4.57, 5.93, 45.17], [-2.34, 8.9, 45.18], [-1.23, 5.92, 45.19], [-3.45, 2.96, 45.19], [-0.1, 7.41, 45.05], [-2.19, 2.23, 43.95], [-2.48, 6.65, 43.95], [-0.27, 5.16, 43.71], [-4.41, 3.72, 43.71], [-2.34, 8.9, 42.67], [-0.11, 7.42, 42.5], [-2.34, 4.44, 42.5], [-5.69, 4.44, 42.5], [-3.46, 7.42, 42.5], [-4.57, 5.93, 42.33], [-2.21, 6.73, 41.22], [-2.46, 2.15, 41.21], [-4.69, 3.63, 41.09], [0.02, 5.24, 41.08], [-2.34, 4.44, 39.97], [-4.57, 5.93, 39.81], [-2.34, 8.9, 39.81], [-1.22, 5.93, 39.81], [-3.46, 2.95, 39.81], [-0.11, 7.41, 39.63], [-2.21, 2.27, 38.53], [-2.46, 6.61, 38.52], [-0.23, 5.12, 38.39], [-4.45, 3.76, 38.39], [-2.34, 8.9, 37.28], [-0.11, 7.42, 37.11], [-2.34, 4.44, 37.11], [-5.69, 4.44, 37.11], [-3.46, 7.42, 37.11], [-4.57, 5.93, 36.94], [-2.17, 6.7, 35.89], [-2.51, 2.19, 35.89], [-4.73, 3.67, 35.63], [0.04, 5.2, 35.64], [-2.35, 4.44, 34.54], [-4.57, 5.93, 34.41], [-2.34, 8.9, 34.42], [-1.22, 5.94, 34.41], [-3.46, 2.94, 34.4], [-0.1, 7.41, 34.25], [-2.17, 2.2, 33.3], [-2.5, 6.69, 33.3], [-0.24, 5.19, 32.81], [-4.46, 3.68, 32.81], [-2.34, 8.91, 31.76], [-0.13, 7.41, 31.63], [-2.35, 4.44, 31.61], [-1.39, 1.58, 31.8], [-3.3, 7.29, 31.79], [-0.11, 2.93, 31.56], [-2.09, 6.51, 30.68], [-2.63, 2.33, 30.69]], "largest_force_eV_per_A": 0.012}, "notes_on_the_results": {"warnings": ["LaAlO₃'s bare levels, and so the dipole, are those of its partly filled plane, and may be far from a real surface's. So may the line-up, where the crystals hardly bond."]}, "run_times": ["structure search with the learned potential PET-MAD and D3 (194 atoms): 643 s on 16 vCPUs (AMD EPYC).", "r²SCAN+rVV10 potentials and edges of a bulk crystal in our DFT code, 2 runs (3 to 10 atoms): 4 to 9 s each on 16 vCPUs (AMD EPYC, Intel Xeon).", "HSE06 band edges of a bulk crystal in our DFT code, 2 runs (3 to 10 atoms): 6 to 7 s each on 16 vCPUs (AMD EPYC).", "r²SCAN+rVV10 relaxation of a slab in our DFT code, 7 runs (54 to 194 atoms): 57 to 927 s each on 16 vCPUs (AMD EPYC, Intel Xeon).", "r²SCAN+rVV10 single point of a slab in our DFT code, 7 runs (54 to 194 atoms): 28 to 442 s each on 16 vCPUs (AMD EPYC, Intel Xeon)."]}